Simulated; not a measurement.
{"material": "Cmcm MgTi₂O₅(001) on I-42d CuPN₂(110)", "family": "junctions of semiconductors and insulators", "design": {"substrate": "CuPN2", "film": "MgTi2O5", "fit": 1}, "method": "One abrupt interface between two stoichiometric slabs in vacuum, at 0 K, with the film strained to the substrate. Indices are on the axes of each space group's standard setting. Each crystal was relaxed beforehand in r²SCAN+rVV10 in VASP. The learned potential PET-MAD ranked its faces and endings, and with D3 chose the arrangement, and but for magnetic metals and some other magnets set the film's thinning and inner displacements and each slab's far face, which DFT holds as they are. r²SCAN+rVV10 in our DFT code (PAW, 480 eV, dipole correction) relaxed up to 6 Å on each side of the interface, and the same atoms of each slab alone, for up to three pairs of endings. The values are those of the pair with the highest work of separation less the cost of its two cuts, which is the potential's less what the bare slabs gain in DFT. Band edges are those of the unstrained bulk crystals in HSE06, plus any spin–orbit shift from r²SCAN in VASP, lined up by the atoms' potentials in each slab's middle, and followed to the interface along any field there.", "check_against_measurements": {"summary": "The valence offsets were compared with published measurements on 103 pairs, whatever face was measured, and the conduction offsets on 40, many of them derived from measured gaps. They were 0.91 and 0.93 eV off (root mean square). Half of the valence offsets were within 0.38 eV, but 19 missed by over 1 eV, and the worst by 3.9 eV. Sorted afterwards, those with a face that is said to be made neutral by a partly filled plane, or with a warning of a field, did no better than predicting no change, and those with a gap of over 6 eV were about 1.2 eV off. The work and the dipole are unchecked. About a fifth of the library was added after this comparison: most of its magnets, ordered alloys and semimetals, every crystal of over 24 atoms, and those with Pr, Nd or a noble gas.", "properties": {"valence offset": {"bar": "missed, with a mean error in a change of 0.92 eV, against a bar of 0.35 and 1.76 for predicting no change", "least_change_taken_as_resolved": "0.95 eV"}, "conduction offset": {"bar": "missed, with a mean error in a change of 0.70 eV, against a bar of 0.35 and 1.42 for predicting no change", "least_change_taken_as_resolved": "0.95 eV"}}}, "known_limit": "Our DFT code often warns that a k-mesh, which is shifted off Γ, lacks the crystal's symmetry. For 107 bulk crystals with that warning, the HSE06 gaps were within 0.1 eV of VASP's. Its effect on the slabs is untested.", "warnings": ["Nothing tests how far the two crystals would react in time, or whether this interface could be grown. Other faces, endings or oxygen contents can give very different values."], "caution": "Some of these results are doubtful; see the notes after them.", "substrate": {"formula": "CuPN2", "space_group": "I-42d", "lattice_lengths_A": [4.45, 4.45, 7.667], "face": "(110)", "cells_in_the_ending": 1, "outer_planes_before_relaxing": "CuPN, N at 0.5 Å, CuPN at 1.8 Å, N at 2.1 Å", "on_the_relaxed_bare_face": "each element's outermost atom lies at a depth of 0.0 Å for N, 0.2 Å for Cu and 0.9 Å for P", "hse06_gap_eV": 3.29, "r2scan_rvv10_gap_without_spin_orbit_coupling_eV": 2.12, "spin_orbit_coupling_included": true, "bare_ionisation_energy_eV": 6.5, "bare_electron_affinity_eV": 3.21}, "film": {"formula": "MgTi2O5", "space_group": "Cmcm", "lattice_lengths_A": [3.732, 9.705, 9.969], "face": "(001)", "cells_in_the_ending": 1, "outer_planes_before_relaxing": "MgO, O at 1.4 Å, TiO at 1.8 Å", "on_the_relaxed_bare_face": "each element's outermost atom lies at a depth of 0.0 Å for O, 0.1 Å for Mg and 1.7 Å for Ti", "note": "The lattice lengths are the unstrained crystal's, and the bare levels the strained film's.", "hse06_gap_eV": 4.45, "r2scan_rvv10_gap_without_spin_orbit_coupling_eV": 3.23, "spin_orbit_coupling_included": false, "bare_ionisation_energy_eV": 6.07, "bare_electron_affinity_eV": 1.62}, "fit": "4 cells of MgTi₂O₅(001) on 3 of CuPN₂(110), with [100] along [001], in 72.4 Å² and 272 atoms; the film is strained by +2.7% and −2.7% in the plane and +0.0% along its normal", "values": {"valence_offset_eV": -1.86, "conduction_offset_eV": -0.69, "work_of_separation_J_per_m2": 1.15, "shortest_distance_across_A": 1.55, "interface_dipole_eV": -2.28, "alignment": "staggered (type II), with the lower conduction edge in MgTi₂O₅ and the higher valence edge in CuPN₂"}, "standard_errors": {}, "definitions": {"valence_offset_eV": "The film's valence edge less the substrate's.", "conduction_offset_eV": "The film's conduction edge less the substrate's.", "work_of_separation_J_per_m2": "The energy to part the interface into two relaxed slabs, with the film still strained.", "shortest_distance_across_A": "The shortest distance between an atom of the substrate and one of the film.", "interface_dipole_eV": "How far joining raises the film's levels against the substrate's, from where a common vacuum level puts them."}, "search": ["the learned potential PET-MAD, with D3's dispersion, relaxed 64 placings of 2 pairs of endings, and has a work of separation of 1.23 J/m² for this one", "CuPN₂ ends, before relaxing and in one cell of its face, in CuPN, N at 0.5 Å, CuPN at 1.8 Å, N at 2.1 Å", "MgTi₂O₅ ends, before relaxing and in one cell of its face, in MgO, O at 1.4 Å, TiO at 1.8 Å"], "other_endings": ["in the same DFT with MgTi₂O₅ ending in O, TiO at 0.5 Å, TiO at 1.8 Å, O at 2.3 Å, which ranks 0.17 J/m² behind: valence offset −2.04 eV, conduction offset −0.88 eV, dipole −0.54 eV and work of separation 0.98 J/m², with a bare ionisation energy of 8.00 eV for MgTi₂O₅ and O–P nearest across (its joined cell's furthest atom, of Cu, moved 1.51 Å; less sure, for next to no gap in the joined cell, a rearranged joined cell and the start of a reaction or of mixing)"], "bonding": "shortest distance across 1.55 Å (O–P, the film's atom first); contacts within 1.17 times their covalent radii and 0.7 Å of both atoms' shortest: O–P 1.4 per nm² at 1.55 Å, O–Cu 1.4 per nm² at 2.03 Å, Mg–N 2.8 per nm² at 2.04–2.06 Å, Mg–Cu 1.4 per nm² at 2.74 Å", "structure": {"cell_A": [[-5.926, 4.864, 0.0], [-3.026, -9.729, 0.0], [0.0, 0.0, 51.84]], "symbols": "N Cu P N N Cu P N N Cu P N N Cu P N N Cu P N N Cu P N N Cu P N N Cu P N N Cu P N N Cu P N N Cu P N N Cu P N N Cu P N N Cu P N N Cu P N N Cu P N N Cu P N N Cu P N N Cu P N N Cu P N N Cu P N N Cu P N N Cu P N N Cu P N N Cu P N N Cu P N N Cu P N N Cu P N N Cu P N N Cu P N N Cu P N N Cu P N N Cu P N N Cu P N N Cu P N N Cu P N O Ti O O Ti O Mg O O Ti O O Ti O Mg O O Ti O O Ti O Mg O O Ti O O Ti O Mg O O Ti O O Ti O Mg O O Ti O O Ti O Mg O O Ti O O Ti O Mg O O Ti O O Ti O Mg O O Ti O O Ti O Mg O O Ti O O Ti O Mg O O Ti O O Ti O Mg O O Ti O O Ti O Mg O O Ti O O Ti O Mg O O Ti O O Ti O Mg O O Ti O O Ti O Mg O O Ti O O Ti O Mg O", "substrate_atoms": 144, "positions_from_the_learned_potential_A": [[-2.81, -1.62, 6.62], [-4.22, -2.79, 6.91], [-2.4, -0.41, 7.47], [-5.91, 0.34, 7.38], [-2.45, -4.36, 8.42], [-1.96, -2.36, 8.42], [-4.97, -0.01, 8.69], [-6.02, 3.24, 8.96], [-5.55, 0.81, 10.01], [-2.48, -0.02, 10.23], [-4.47, -2.43, 10.25], [-2.89, -2.04, 10.48], [-6.34, 2.84, 11.57], [-4.96, -0.0, 11.8], [-2.0, -2.43, 11.8], [-2.08, -4.05, 12.07], [-2.57, -1.62, 13.11], [-4.48, -2.43, 13.38], [-2.48, -0.0, 13.38], [-5.87, 0.4, 13.64], [-2.42, -4.46, 14.68], [-2.0, -2.43, 14.95], [-4.96, -0.0, 14.95], [-6.01, 3.25, 15.22], [-5.53, 0.81, 16.26], [-2.48, -0.0, 16.52], [-4.48, -2.43, 16.52], [-2.91, -2.03, 16.79], [-6.35, 2.83, 17.83], [-4.96, -0.0, 18.1], [-2.0, -2.43, 18.1], [-2.08, -4.05, 18.36], [-2.57, -1.62, 19.4], [-4.47, -2.44, 19.63], [-2.46, 0.01, 19.67], [-5.87, 0.45, 19.9], [-2.4, -4.48, 20.99], [-1.88, -2.45, 21.14], [-4.97, 0.04, 21.22], [-5.94, 3.25, 21.52], [-5.53, 0.81, 22.55], [-2.43, 0.13, 22.77], [-4.49, -2.42, 22.66], [-2.93, -1.92, 22.81], [-6.41, 2.74, 24.11], [-3.82, -5.17, 24.49], [-1.99, -2.69, 23.9], [-2.58, -3.82, 24.75], [-6.8, -6.48, 6.62], [-5.19, 2.08, 6.91], [-6.39, -5.27, 7.47], [-0.95, 0.34, 7.38], [-3.41, 0.5, 8.42], [-5.95, -7.23, 8.42], [-0.01, -0.01, 8.69], [-4.09, -6.49, 8.96], [-3.62, -8.92, 10.01], [-6.48, -4.88, 10.23], [-5.44, 2.44, 10.25], [-3.86, 2.83, 10.48], [-4.41, -6.89, 11.57], [-5.93, 4.86, 11.8], [-2.96, 2.43, 11.8], [-3.05, 0.81, 12.07], [-6.56, -6.48, 13.11], [-5.44, 2.43, 13.38], [-6.47, -4.86, 13.38], [-0.91, 0.4, 13.64], [-3.39, 0.4, 14.68], [-2.96, 2.43, 14.95], [-8.95, -4.86, 14.95], [-4.08, -6.48, 15.22], [-3.6, -8.91, 16.26], [-6.47, -4.86, 16.52], [-5.44, 2.43, 16.52], [-3.87, 2.83, 16.79], [-4.42, -6.89, 17.83], [-8.95, -4.86, 18.1], [-5.99, -7.3, 18.1], [-3.05, 0.81, 18.36], [-6.56, -6.48, 19.4], [-5.43, 2.46, 19.68], [-6.46, -4.86, 19.67], [-0.88, 0.4, 19.93], [-3.39, 0.43, 20.97], [-6.0, -7.27, 21.35], [-8.91, -4.85, 21.26], [-4.1, -6.49, 21.54], [-3.54, -8.91, 22.54], [-6.44, -4.81, 23.14], [-5.39, 2.44, 22.86], [-3.86, 2.89, 23.27], [-4.36, -7.0, 24.22], [-4.45, -0.39, 24.46], [-2.91, 2.23, 24.5], [-2.92, 0.64, 24.69], [-7.77, -1.62, 6.62], [-3.26, -7.65, 6.91], [-7.36, -0.41, 7.47], [-4.94, -4.52, 7.38], [-7.41, -4.36, 8.42], [-6.92, -2.36, 8.42], [-4.0, -4.87, 8.69], [-5.05, -1.62, 8.96], [-4.58, -4.05, 10.01], [-7.44, -0.02, 10.23], [-3.51, -7.29, 10.25], [-7.85, -2.04, 10.48], [-5.38, -2.02, 11.57], [-3.99, -4.86, 11.8], [-6.96, -2.43, 11.8], [-7.04, -4.05, 12.07], [-7.53, -1.62, 13.11], [-3.51, -7.3, 13.38], [-7.44, -0.0, 13.38], [-4.9, -4.46, 13.64], [-7.38, -4.46, 14.68], [-6.96, -2.43, 14.95], [-3.99, -4.86, 14.95], [-5.05, -1.62, 15.22], [-4.56, -4.05, 16.26], [-7.44, -0.0, 16.52], [-3.51, -7.3, 16.52], [-7.87, -2.03, 16.79], [-5.39, -2.03, 17.83], [-3.99, -4.86, 18.1], [-6.96, -2.43, 18.1], [-7.04, -4.05, 18.36], [-7.53, -1.62, 19.4], [-3.51, -7.29, 19.7], [-7.44, 0.0, 19.67], [-4.88, -4.47, 19.89], [-7.33, -4.46, 21.0], [-6.98, -2.44, 21.24], [-3.98, -4.88, 21.22], [-5.1, -1.59, 21.38], [-4.6, -4.04, 22.48], [-1.5, -4.76, 23.1], [-3.51, -7.32, 22.85], [-7.87, -1.91, 23.08], [-5.36, -2.01, 23.99], [-1.36, -0.58, 24.98], [-6.81, -2.78, 24.0], [-7.18, -3.97, 24.88], [-1.86, -2.17, 45.22], [-2.34, -5.77, 44.57], [-3.52, -4.17, 44.69], [-7.13, 0.48, 43.47], [-2.46, -2.89, 43.54], [-2.84, -6.36, 42.93], [-1.89, -5.22, 41.58], [-2.91, -3.45, 41.62], [-2.78, -6.39, 40.26], [-2.4, -2.82, 39.78], [-7.12, 0.48, 39.75], [-3.46, -4.14, 38.49], [-2.25, -5.72, 38.45], [-1.87, -2.15, 37.98], [-2.76, -3.28, 36.63], [-1.75, -5.07, 36.63], [-1.87, -2.15, 35.27], [-2.25, -5.72, 34.8], [-3.46, -4.14, 34.76], [-7.12, 0.48, 33.51], [-2.4, -2.82, 33.47], [-2.78, -6.39, 32.99], [-1.92, -5.26, 31.64], [-2.88, -3.45, 31.63], [-2.8, -6.43, 30.3], [-2.35, -2.81, 29.83], [-7.09, 0.47, 29.82], [-3.41, -4.18, 28.61], [-2.21, -5.71, 28.48], [-1.8, -2.2, 27.92], [-2.74, -3.47, 26.76], [-7.5, -0.27, 26.89], [-3.37, -7.03, 45.22], [-0.83, -0.9, 44.57], [-2.0, 0.69, 44.69], [-8.64, -4.38, 43.47], [-3.97, -7.76, 43.54], [-1.33, -1.5, 42.93], [-0.38, -0.36, 41.58], [-4.42, -8.31, 41.62], [-1.27, -1.52, 40.26], [-3.91, -7.68, 39.78], [-8.64, -4.39, 39.75], [-1.95, 0.72, 38.49], [-0.74, -0.85, 38.45], [-3.39, -7.01, 37.98], [-4.27, -8.14, 36.63], [-0.24, -0.21, 36.63], [-3.38, -7.02, 35.27], [-0.74, -0.85, 34.8], [-1.95, 0.72, 34.76], [-8.64, -4.39, 33.51], [-3.91, -7.68, 33.47], [-1.27, -1.52, 32.99], [-0.41, -0.38, 31.62], [-4.43, -8.32, 31.62], [-1.31, -1.43, 30.2], [-3.93, -7.67, 29.78], [-8.68, -4.38, 29.66], [-2.09, 0.86, 28.36], [-0.73, -0.82, 28.35], [-3.41, -6.98, 27.95], [-4.33, -8.05, 26.65], [-0.32, -0.06, 26.65], [-4.82, 0.27, 45.22], [-5.3, -3.33, 44.57], [-6.48, -1.74, 44.69], [-4.17, -1.95, 43.47], [-5.42, -0.46, 43.54], [-5.8, -3.93, 42.93], [-4.85, -2.79, 41.58], [-5.87, -1.01, 41.62], [-5.74, -3.96, 40.26], [-5.36, -0.39, 39.78], [-4.16, -1.96, 39.75], [-6.43, -1.71, 38.49], [-5.22, -3.29, 38.45], [-4.84, 0.29, 37.98], [-5.72, -0.85, 36.63], [-4.71, -2.64, 36.63], [-4.83, 0.28, 35.27], [-5.22, -3.29, 34.8], [-6.43, -1.71, 34.76], [-4.16, -1.96, 33.51], [-5.36, -0.39, 33.47], [-5.75, -3.95, 32.99], [-4.84, -2.85, 31.65], [-5.87, -1.05, 31.64], [-5.77, -3.96, 30.31], [-5.4, -0.48, 29.85], [-4.1, -1.95, 29.81], [-6.38, -1.75, 28.69], [-5.12, -3.28, 28.47], [-4.83, 0.29, 28.01], [-5.69, -0.98, 26.84], [-4.56, -2.58, 26.88], [-6.33, -4.6, 45.22], [-3.79, 1.53, 44.57], [-4.97, 3.12, 44.69], [-5.68, -6.82, 43.47], [-6.94, -5.32, 43.54], [-4.29, 0.93, 42.93], [-3.34, 2.07, 41.58], [-7.39, -5.88, 41.62], [-4.23, 0.91, 40.26], [-6.88, -5.25, 39.78], [-5.67, -6.82, 39.75], [-4.91, 3.15, 38.49], [-3.7, 1.58, 38.45], [-6.35, -4.58, 37.98], [-7.23, -5.71, 36.63], [-3.2, 2.22, 36.63], [-6.35, -4.58, 35.27], [-3.7, 1.58, 34.8], [-4.91, 3.15, 34.76], [-5.67, -6.82, 33.51], [-6.87, -5.25, 33.47], [-4.23, 0.91, 32.99], [-3.34, 2.1, 31.67], [-7.41, -5.86, 31.63], [-4.3, 0.96, 30.33], [-6.87, -5.21, 29.78], [-5.7, -6.78, 29.8], [-4.9, 3.17, 28.36], [-3.82, 1.6, 28.69], [-6.3, -4.58, 27.98], [-7.31, -5.27, 26.46], [-6.21, -6.86, 25.89]], "relaxed_positions_A": [[-2.81, -1.62, 6.62], [-4.22, -2.79, 6.91], [-2.4, -0.41, 7.47], [-5.91, 0.34, 7.38], [-2.45, -4.36, 8.42], [-1.96, -2.36, 8.42], [-4.97, -0.01, 8.69], [-6.02, 3.24, 8.96], [-5.55, 0.81, 10.01], [-2.48, -0.02, 10.23], [-4.47, -2.43, 10.25], [-2.89, -2.04, 10.48], [-6.34, 2.84, 11.57], [-4.96, 0.0, 11.8], [-2.0, -2.43, 11.8], [-2.08, -4.05, 12.07], [-2.57, -1.62, 13.11], [-4.48, -2.43, 13.38], [-2.48, 0.0, 13.38], [-5.87, 0.4, 13.64], [-2.42, -4.46, 14.68], [-2.0, -2.43, 14.95], [-4.96, 0.0, 14.95], [-6.01, 3.25, 15.22], [-5.53, 0.81, 16.26], [-2.48, 0.0, 16.52], [-4.48, -2.43, 16.52], [-2.91, -2.03, 16.79], [-6.35, 2.83, 17.83], [-4.96, 0.0, 18.1], [-2.0, -2.43, 18.1], [-2.08, -4.05, 18.36], [-2.57, -1.62, 19.4], [-4.47, -2.43, 19.64], [-2.46, 0.01, 19.67], [-5.87, 0.44, 19.92], [-2.41, -4.48, 21.0], [-1.88, -2.45, 21.15], [-4.97, 0.04, 21.23], [-5.93, 3.26, 21.55], [-5.53, 0.82, 22.57], [-2.45, 0.15, 22.78], [-4.49, -2.42, 22.69], [-2.93, -1.93, 22.84], [-6.42, 2.75, 24.14], [-3.81, -5.18, 24.55], [-1.98, -2.72, 23.9], [-2.56, -3.83, 24.8], [-6.8, -6.48, 6.62], [-5.19, 2.08, 6.91], [-6.39, -5.27, 7.47], [-0.95, 0.34, 7.38], [-3.41, 0.5, 8.42], [-5.95, -7.23, 8.42], [-0.01, -0.01, 8.69], [-4.09, -6.49, 8.96], [-3.62, -8.92, 10.01], [-6.48, -4.88, 10.23], [-5.44, 2.44, 10.25], [-3.86, 2.83, 10.48], [-4.41, -6.89, 11.57], [-5.93, 4.86, 11.8], [-2.96, 2.43, 11.8], [-3.05, 0.81, 12.07], [-6.56, -6.48, 13.11], [-5.44, 2.43, 13.38], [-6.47, -4.86, 13.38], [-0.91, 0.4, 13.64], [-3.39, 0.4, 14.68], [-2.96, 2.43, 14.95], [-8.95, -4.86, 14.95], [-4.08, -6.48, 15.22], [-3.6, -8.91, 16.26], [-6.47, -4.86, 16.52], [-5.44, 2.43, 16.52], [-3.87, 2.83, 16.79], [-4.42, -6.89, 17.83], [-8.95, -4.86, 18.1], [-5.99, -7.3, 18.1], [-3.05, 0.81, 18.36], [-6.56, -6.48, 19.4], [-5.44, 2.46, 19.68], [-6.46, -4.87, 19.67], [-0.89, 0.4, 19.95], [-3.39, 0.43, 20.98], [-5.98, -7.3, 21.32], [-8.91, -4.85, 21.27], [-4.11, -6.48, 21.56], [-3.53, -8.9, 22.56], [-6.45, -4.82, 23.16], [-5.39, 2.45, 22.89], [-3.86, 2.89, 23.3], [-4.36, -6.98, 24.24], [-4.43, -0.38, 24.48], [-2.91, 2.24, 24.54], [-2.9, 0.65, 24.72], [-7.77, -1.62, 6.62], [-3.26, -7.65, 6.91], [-7.36, -0.41, 7.47], [-4.94, -4.52, 7.38], [-7.41, -4.36, 8.42], [-6.92, -2.36, 8.42], [-4.0, -4.87, 8.69], [-5.05, -1.62, 8.96], [-4.58, -4.05, 10.01], [-7.44, -0.02, 10.23], [-3.51, -7.29, 10.25], [-7.85, -2.04, 10.48], [-5.38, -2.02, 11.57], [-3.99, -4.86, 11.8], [-6.96, -2.43, 11.8], [-7.04, -4.05, 12.07], [-7.53, -1.62, 13.11], [-3.51, -7.3, 13.38], [-7.44, 0.0, 13.38], [-4.9, -4.46, 13.64], [-7.38, -4.46, 14.68], [-6.96, -2.43, 14.95], [-3.99, -4.86, 14.95], [-5.05, -1.62, 15.22], [-4.56, -4.05, 16.26], [-7.44, 0.0, 16.52], [-3.51, -7.3, 16.52], [-7.87, -2.03, 16.79], [-5.39, -2.03, 17.83], [-3.99, -4.86, 18.1], [-6.96, -2.43, 18.1], [-7.04, -4.05, 18.36], [-7.53, -1.62, 19.4], [-3.51, -7.3, 19.7], [-7.44, 0.0, 19.67], [-4.88, -4.48, 19.9], [-7.33, -4.46, 21.0], [-6.97, -2.46, 21.24], [-3.99, -4.87, 21.23], [-5.1, -1.59, 21.41], [-4.6, -4.03, 22.48], [-1.51, -4.77, 23.06], [-3.51, -7.32, 22.87], [-7.87, -1.91, 23.13], [-5.36, -2.01, 24.03], [-1.3, -0.53, 24.99], [-6.8, -2.8, 24.01], [-7.18, -3.98, 24.91], [-1.86, -2.17, 45.25], [-2.34, -5.77, 44.6], [-3.52, -4.18, 44.72], [-7.13, 0.48, 43.5], [-2.46, -2.9, 43.57], [-2.84, -6.37, 42.96], [-1.89, -5.23, 41.61], [-2.91, -3.45, 41.65], [-2.78, -6.39, 40.29], [-2.4, -2.82, 39.81], [-7.12, 0.47, 39.78], [-3.46, -4.15, 38.52], [-2.25, -5.72, 38.48], [-1.88, -2.15, 38.01], [-2.76, -3.28, 36.66], [-1.75, -5.08, 36.66], [-1.87, -2.16, 35.3], [-2.25, -5.72, 34.83], [-3.46, -4.15, 34.79], [-7.12, 0.47, 33.54], [-2.4, -2.82, 33.5], [-2.79, -6.39, 33.02], [-1.91, -5.26, 31.67], [-2.88, -3.45, 31.68], [-2.8, -6.43, 30.34], [-2.35, -2.83, 29.85], [-7.09, 0.47, 29.86], [-3.42, -4.18, 28.65], [-2.22, -5.71, 28.5], [-1.8, -2.2, 27.97], [-2.74, -3.46, 26.8], [-7.51, -0.28, 26.92], [-3.37, -7.03, 45.25], [-0.83, -0.91, 44.6], [-2.0, 0.69, 44.72], [-8.65, -4.39, 43.5], [-3.97, -7.76, 43.57], [-1.33, -1.5, 42.96], [-0.38, -0.36, 41.61], [-4.43, -8.31, 41.65], [-1.27, -1.53, 40.29], [-3.91, -7.69, 39.81], [-8.64, -4.39, 39.78], [-1.95, 0.72, 38.52], [-0.74, -0.86, 38.48], [-3.39, -7.01, 38.01], [-4.27, -8.15, 36.66], [-0.24, -0.21, 36.66], [-3.38, -7.02, 35.3], [-0.74, -0.86, 34.83], [-1.95, 0.72, 34.79], [-8.64, -4.39, 33.54], [-3.91, -7.69, 33.5], [-1.27, -1.53, 33.02], [-0.4, -0.38, 31.65], [-4.42, -8.31, 31.66], [-1.31, -1.44, 30.25], [-3.92, -7.67, 29.82], [-8.67, -4.38, 29.72], [-2.09, 0.83, 28.42], [-0.73, -0.82, 28.4], [-3.42, -6.99, 27.99], [-4.34, -8.07, 26.7], [-0.32, -0.07, 26.71], [-4.82, 0.26, 45.25], [-5.3, -3.34, 44.6], [-6.48, -1.75, 44.72], [-4.17, -1.96, 43.5], [-5.42, -0.46, 43.57], [-5.8, -3.94, 42.96], [-4.86, -2.8, 41.61], [-5.88, -1.02, 41.65], [-5.75, -3.96, 40.29], [-5.36, -0.39, 39.81], [-4.16, -1.96, 39.78], [-6.43, -1.72, 38.52], [-5.22, -3.29, 38.48], [-4.84, 0.28, 38.01], [-5.72, -0.85, 36.66], [-4.71, -2.65, 36.66], [-4.83, 0.28, 35.3], [-5.22, -3.29, 34.83], [-6.43, -1.72, 34.79], [-4.16, -1.96, 33.54], [-5.36, -0.39, 33.5], [-5.75, -3.96, 33.02], [-4.84, -2.84, 31.68], [-5.86, -1.04, 31.68], [-5.77, -3.96, 30.35], [-5.4, -0.49, 29.88], [-4.11, -1.96, 29.85], [-6.39, -1.75, 28.72], [-5.14, -3.27, 28.5], [-4.83, 0.28, 28.05], [-5.68, -0.96, 26.85], [-4.58, -2.59, 26.91], [-6.33, -4.6, 45.25], [-3.79, 1.53, 44.6], [-4.97, 3.12, 44.72], [-5.68, -6.82, 43.5], [-6.94, -5.33, 43.57], [-4.29, 0.93, 42.96], [-3.34, 2.07, 41.61], [-7.39, -5.88, 41.65], [-4.23, 0.91, 40.29], [-6.88, -5.25, 39.81], [-5.67, -6.83, 39.78], [-4.91, 3.15, 38.52], [-3.7, 1.57, 38.48], [-6.35, -4.58, 38.01], [-7.23, -5.72, 36.66], [-3.2, 2.22, 36.66], [-6.35, -4.59, 35.3], [-3.7, 1.57, 34.83], [-4.91, 3.15, 34.79], [-5.67, -6.83, 33.54], [-6.88, -5.26, 33.5], [-4.24, 0.91, 33.02], [-3.34, 2.09, 31.7], [-7.4, -5.86, 31.67], [-4.3, 0.95, 30.37], [-6.87, -5.21, 29.82], [-5.7, -6.79, 29.84], [-4.9, 3.16, 28.43], [-3.82, 1.59, 28.73], [-6.31, -4.58, 28.02], [-7.31, -5.28, 26.5], [-6.21, -6.85, 25.93]], "largest_force_eV_per_A": 0.039}, "notes_on_the_results": {"warnings": ["The joined cell has rearranged, moving an atom of Cu in CuPN₂ by 1.5 Å, and another search could end elsewhere."]}, "run_times": ["structure search with the learned potential PET-MAD and D3 (272 atoms): 1,412 s on 16 vCPUs (AMD EPYC).", "r²SCAN+rVV10 potentials and edges of a bulk crystal in our DFT code, 2 runs (8 to 16 atoms): 6 to 15 s each on 16 vCPUs (AMD EPYC, Intel Xeon).", "HSE06 band edges of a bulk crystal in our DFT code, 2 runs (8 to 16 atoms): 8 to 21 s each on 16 vCPUs (AMD EPYC, Intel Xeon).", "r²SCAN+rVV10 relaxation of a slab in our DFT code, 5 runs (128 to 272 atoms): 73 to 1,521 s each on 16 vCPUs (AMD EPYC, Intel Xeon).", "r²SCAN+rVV10 single point of a slab in our DFT code, 5 runs (128 to 272 atoms): 90 to 622 s each on 16 vCPUs (AMD EPYC, Intel Xeon)."]}